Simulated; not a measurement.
{"series": "Wet etching by OH⁻, with 2 further water molecules: Si–SiH₃, with H or OH on the centre", "what_changes": "the number of OH groups on the centre", "about": "These values are gathered from the members' own records, and the series may have further members that aren't given here. A pair of members is compared in the methods that have both. The methods disagree on it if two put it in opposite orders, each by more than any stated margin, and it's otherwise too close to tell if one is within that margin. Signs are counted likewise. A percentage is null where the mean size is within the margin. Agreement between methods doesn't show that they're right.", "quantities": [{"quantity": "the free-energy barrier at 25 °C, in kJ/mol, as the largest rise from the separate reactants, their complex or an intermediate", "methods_and_checks": ["Each cluster is a free molecule, whose name gives the bond that breaks after a dash, or as atoms 1 and 2 of its SMILES, and one step's rate isn't a film's etch rate. The functionals' values are def2-TZVPD single points by PySCF 2.15.1, in SMD water unless another continuum is named, on B3LYP-D4's structures, which a learned potential proposed, and with B3LYP-D4's vibrations. Any CCSD(T) is Psi4 1.11's DLPNO, with MP2's correction to the basis limit and ωB97M-V's solvation. The separate reactants are the cluster alone, and the etchant with its waters, each at 1 mol/L but for water, which is pure. Every method's barrier is along the path whose top is the lowest found by ωB97M-V, though it may start from a minimum beside that path, and every method's highest free energy is on that same path, which needn't be the lowest by the other methods. These calculations missed their check against measurements. ωB97M-V's barriers are 13 kJ/mol (17%) off on average for molecules in water, and order 49 of 53 clearly different pairs rightly, but its differences are about as far off as the measured ones are large. Against films' etch rates it's 27 kJ/mol (30%) off for Si, Ge and their compounds, and 44 (54%) too low for metals' oxides. It orders only 24 of 35 clear pairs of films rightly, and wrongly makes nitride faster than silica in dilute HF, and Ge slower than Si in H₂O₂.", "Water's own path also runs in such a bath, so a barrier above water's doesn't mean that this etchant slows the step."], "members": [{"member": "SiH₃–SiH₃", "note": "Associative.", "ωB97M-V": 37.6, "PBE0-D3(BJ)": 40.5, "r²SCAN-D4": 37.8, "LC-ωPBE-D3(BJ)": 42.1, "CCSD(T)": 42.2, "ωB97M-V in C-PCM": 34.6}, {"member": "Si(OH)₃–SiH₃", "note": "Associative.", "ωB97M-V": 45.8, "PBE0-D3(BJ)": 52.8, "r²SCAN-D4": 48.6, "LC-ωPBE-D3(BJ)": 48.1, "CCSD(T)": 51.3, "ωB97M-V in C-PCM": 43.8}], "agreement": {"margin": 4.0, "all methods": {"on_each_member's_sign": {"agree": 2, "disagree": 0}, "on_each_pair's_order": {"agree": 1, "disagree": 0}}, "PBE0-D3(BJ) against ωB97M-V": {"on_each_member's_sign": {"agree": 2, "disagree": 0}, "on_each_pair's_order": {"agree": 1, "disagree": 0}, "mean_difference": 4.95, "mean_absolute_difference_as_percent_of_the_mean_size": 11.9, "mean_absolute_difference_in_changes_between_members_as_percent_of_their_mean_size": 50.0}, "r²SCAN-D4 against ωB97M-V": {"on_each_member's_sign": {"agree": 2, "disagree": 0}, "on_each_pair's_order": {"agree": 1, "disagree": 0}, "mean_difference": 1.5, "mean_absolute_difference_as_percent_of_the_mean_size": 3.6, "mean_absolute_difference_in_changes_between_members_as_percent_of_their_mean_size": 31.7}, "LC-ωPBE-D3(BJ) against ωB97M-V": {"on_each_member's_sign": {"agree": 2, "disagree": 0}, "on_each_pair's_order": {"agree": 1, "disagree": 0}, "mean_difference": 3.4, "mean_absolute_difference_as_percent_of_the_mean_size": 8.2, "mean_absolute_difference_in_changes_between_members_as_percent_of_their_mean_size": 26.8}, "CCSD(T) against ωB97M-V": {"on_each_member's_sign": {"agree": 2, "disagree": 0}, "on_each_pair's_order": {"agree": 1, "disagree": 0}, "mean_difference": 5.05, "mean_absolute_difference_as_percent_of_the_mean_size": 12.1, "mean_absolute_difference_in_changes_between_members_as_percent_of_their_mean_size": 11.0}, "ωB97M-V in C-PCM against ωB97M-V": {"on_each_member's_sign": {"agree": 2, "disagree": 0}, "on_each_pair's_order": {"agree": 1, "disagree": 0}, "mean_difference": -2.5, "mean_absolute_difference_as_percent_of_the_mean_size": 6.0, "mean_absolute_difference_in_changes_between_members_as_percent_of_their_mean_size": 12.2}}}, {"quantity": "the path's highest free energy above the separate reactants at 25 °C, in kJ/mol", "methods_and_checks": ["Each cluster is a free molecule, whose name gives the bond that breaks after a dash, or as atoms 1 and 2 of its SMILES, and one step's rate isn't a film's etch rate. The functionals' values are def2-TZVPD single points by PySCF 2.15.1, in SMD water unless another continuum is named, on B3LYP-D4's structures, which a learned potential proposed, and with B3LYP-D4's vibrations. Any CCSD(T) is Psi4 1.11's DLPNO, with MP2's correction to the basis limit and ωB97M-V's solvation. The separate reactants are the cluster alone, and the etchant with its waters, each at 1 mol/L but for water, which is pure. Every method's barrier is along the path whose top is the lowest found by ωB97M-V, though it may start from a minimum beside that path, and every method's highest free energy is on that same path, which needn't be the lowest by the other methods. These calculations missed their check against measurements. ωB97M-V's barriers are 13 kJ/mol (17%) off on average for molecules in water, and order 49 of 53 clearly different pairs rightly, but its differences are about as far off as the measured ones are large. Against films' etch rates it's 27 kJ/mol (30%) off for Si, Ge and their compounds, and 44 (54%) too low for metals' oxides. It orders only 24 of 35 clear pairs of films rightly, and wrongly makes nitride faster than silica in dilute HF, and Ge slower than Si in H₂O₂.", "Water's own path also runs in such a bath, so a barrier above water's doesn't mean that this etchant slows the step."], "members": [{"member": "SiH₃–SiH₃", "ωB97M-V": 37.6, "PBE0-D3(BJ)": 40.5, "r²SCAN-D4": 37.8, "LC-ωPBE-D3(BJ)": 42.1, "CCSD(T)": 42.2, "ωB97M-V in C-PCM": 34.6}, {"member": "Si(OH)₃–SiH₃", "ωB97M-V": 20.7, "PBE0-D3(BJ)": 25.0, "r²SCAN-D4": 18.1, "LC-ωPBE-D3(BJ)": 27.0, "CCSD(T)": 24.7, "ωB97M-V in C-PCM": 11.7}], "agreement": {"margin": 4.0, "all methods": {"on_each_member's_sign": {"agree": 2, "disagree": 0}, "on_each_pair's_order": {"agree": 1, "disagree": 0}}, "PBE0-D3(BJ) against ωB97M-V": {"on_each_member's_sign": {"agree": 2, "disagree": 0}, "on_each_pair's_order": {"agree": 1, "disagree": 0}, "mean_difference": 3.6, "mean_absolute_difference_as_percent_of_the_mean_size": 12.3, "mean_absolute_difference_in_changes_between_members_as_percent_of_their_mean_size": 8.3}, "r²SCAN-D4 against ωB97M-V": {"on_each_member's_sign": {"agree": 2, "disagree": 0}, "on_each_pair's_order": {"agree": 1, "disagree": 0}, "mean_difference": -1.2, "mean_absolute_difference_as_percent_of_the_mean_size": 4.8, "mean_absolute_difference_in_changes_between_members_as_percent_of_their_mean_size": 16.6}, "LC-ωPBE-D3(BJ) against ωB97M-V": {"on_each_member's_sign": {"agree": 2, "disagree": 0}, "on_each_pair's_order": {"agree": 1, "disagree": 0}, "mean_difference": 5.4, "mean_absolute_difference_as_percent_of_the_mean_size": 18.5, "mean_absolute_difference_in_changes_between_members_as_percent_of_their_mean_size": 10.7}, "CCSD(T) against ωB97M-V": {"on_each_member's_sign": {"agree": 2, "disagree": 0}, "on_each_pair's_order": {"agree": 1, "disagree": 0}, "mean_difference": 4.3, "mean_absolute_difference_as_percent_of_the_mean_size": 14.8, "mean_absolute_difference_in_changes_between_members_as_percent_of_their_mean_size": 3.6}, "ωB97M-V in C-PCM against ωB97M-V": {"on_each_member's_sign": {"agree": 2, "disagree": 0}, "on_each_pair's_order": {"agree": 1, "disagree": 0}, "mean_difference": -6.0, "mean_absolute_difference_as_percent_of_the_mean_size": 20.6, "mean_absolute_difference_in_changes_between_members_as_percent_of_their_mean_size": 35.5}}}]}